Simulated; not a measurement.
{"material": "Fm-3m NiSi₂(110) on Pm-3m Ca₃BiN(110)", "family": "metals on semiconductors and insulators", "design": {"substrate": "Ca3BiN", "film": "NiSi2", "fit": 1}, "method": "One abrupt interface between two stoichiometric slabs in vacuum, at 0 K, with the film strained to the substrate. Indices are on the axes of each space group's standard setting. Each crystal was relaxed beforehand in r²SCAN+rVV10 in VASP. The learned potential PET-MAD ranked its faces and endings, and with D3 chose the arrangement, and but for magnetic metals and some other magnets set the film's thinning and inner displacements and each slab's far face, which DFT holds as they are. r²SCAN+rVV10 in our DFT code (PAW, 480 eV, dipole correction) relaxed up to 6 Å on each side of the interface, and the same atoms of each slab alone, for up to three pairs of endings. The values are those of the pair with the highest work of separation less the cost of its two cuts, which is the potential's less what the bare slabs gain in DFT. Band edges are those of the unstrained bulk crystals in HSE06, plus any spin–orbit shift, lined up by the atoms' potentials in each slab's middle, and followed to the interface along any field there. The spin–orbit shifts of Ca₃BiN are HSE06's own, on that build. They're how far the whole zone's edges move, against the mean potential, when the coupling is turned on.", "check_against_measurements": {"summary": "The barriers were compared with published measurements on 249 pairs, whatever face was measured and with a pair's two barriers related by its measured gap, and were 0.45 eV off for electrons and 0.53 for holes (root mean square), with the largest misses on wide gaps. Their differences between two substrates under one metal beat predicting none, though for electrons only narrowly without the gaps of over 5 eV, but those between two metals on one substrate didn't: they were 0.44 eV off against 0.38, though 70% of those measured at 0.2 eV or more had the right sign. The works were compared with those of 62 pairs, mostly from liquid drops on ceramics or glass and then raised by 28% (the median by which the solid metals' calculated surface energies exceed their liquids' measured surface tensions), and were 0.76 J/m² too high on average, most of all on nitrides, SiC and diamond, and their differences were worse than predicting none (1.04 against 0.54 J/m²). The dipole is unchecked. Where two metals' barriers were calculated to differ by 0.65 eV or more, the measured difference was typically a third of that, so a ranking of metals is the calculation's, and may not hold in real contacts. The 25 electron barriers that were calculated at 0.6 eV or less, with 1.5 eV or more for holes, were 0.5 eV too low on average. About a fifth of the library was added after this comparison: most of its magnets, ordered alloys and semimetals, every crystal of over 24 atoms, and those with Pr, Nd or a noble gas. Eleven electron barriers with those metals, seven of them Cr's, were then 0.77 eV off, or 0.43 without Cr on BN, which was 2.2 eV too low. Three more were stopped unfinished.", "properties": {"electron barrier": {"bar": "missed, with an error in a change of substrate of 0.63 eV, against a bar of 0.40 and 1.31 for predicting no change", "least_change_taken_as_resolved": "0.65 eV"}, "hole barrier": {"bar": "missed, with an error in a change of substrate of 0.80 eV, against a bar of 0.40 and 1.71 for predicting no change", "least_change_taken_as_resolved": "0.8 eV"}}, "failed": {"a barrier's change between two metals on one substrate": "an error of 0.44 eV, against a bar of 0.40 and 0.38 for predicting no change", "work of separation": "an error in a change of 1.04 J/m², against a bar of 0.45 and 0.54 for predicting no change"}}, "known_limit": "Against measurements of liquid metals on crystals with a gap, this method's works of separation did worse than predicting no change. They are those of ideal, clean faces, and can be many times the measured ones, above all on diamond, SiC and nitrides.", "warnings": ["Nothing tests how far the two crystals would react in time, or whether this interface could be grown. Other faces, endings or oxygen contents can give very different values."], "caution": "Some of these results are doubtful; see the notes after them.", "substrate": {"formula": "Ca3BiN", "space_group": "Pm-3m", "lattice_lengths_A": [4.877, 4.877, 4.877], "face": "(110)", "cells_in_the_ending": 1, "outer_planes_before_relaxing": "Ca, CaBiN at 1.7 Å (the cut goes through a plane of Ca₂, and leaves it partly filled, with Ca)", "on_the_relaxed_bare_face": "each element's outermost atom lies at a depth of 0.0 Å for Ca, 1.3 Å for Bi and 1.4 Å for N", "hse06_gap_eV": 0.6, "r2scan_rvv10_gap_without_spin_orbit_coupling_eV": 0.7, "spin_orbit_coupling_included": true, "bare_ionisation_energy_eV": 1.74, "bare_electron_affinity_eV": 1.14}, "film": {"formula": "NiSi2", "space_group": "Fm-3m", "lattice_lengths_A": [5.375, 5.375, 5.375], "face": "(110)", "cells_in_the_ending": 1, "outer_planes_before_relaxing": "NiSi₂, NiSi₂ at 1.9 Å", "on_the_relaxed_bare_face": "each element's outermost atom lies at a depth of 0.0 Å for Si and 0.1 Å for Ni", "note": "The lattice lengths are the unstrained crystal's, and the bare levels the strained film's.", "bare_work_function_eV": 5.0}, "fit": "3 cells of NiSi₂(110) on 2 of Ca₃BiN(110), with [1-1-2] along [1-10], in 67.3 Å² and 133 atoms; the film is strained by +4.8% and +4.8% in the plane and −3.2% along its normal", "values": {"electron_barrier_eV": null, "hole_barrier_eV": null, "work_of_separation_J_per_m2": 1.07, "shortest_distance_across_A": 2.63, "interface_dipole_eV": null}, "standard_errors": {"electron_barrier_eV": null, "hole_barrier_eV": null, "interface_dipole_eV": null}, "definitions": {"electron_barrier_eV": "The substrate's conduction edge less the Fermi level.", "hole_barrier_eV": "The Fermi level less the substrate's valence edge.", "work_of_separation_J_per_m2": "The energy to part the interface into two relaxed slabs, with the film still strained.", "shortest_distance_across_A": "The shortest distance between an atom of the substrate and one of the film.", "interface_dipole_eV": "How far joining raises the film's levels against the substrate's, from where a common vacuum level puts them.", "standard_errors": "Rough allowances for tied endings, a field in a slab, charge in r²SCAN's bands or a semimetal's gap on the k-mesh. They aren't statistical, and leave out the method's own error."}, "search": ["the learned potential PET-MAD, with D3's dispersion, relaxed 32 placings, and has a work of separation of 1.20 J/m² for this one", "Ca₃BiN ends, before relaxing and in one cell of its face, in Ca, CaBiN at 1.7 Å (the cut goes through a plane of Ca₂, and leaves it partly filled, with Ca)", "NiSi₂ ends, before relaxing and in one cell of its face, in NiSi₂, NiSi₂ at 1.9 Å"], "other_endings": [], "bonding": "shortest distance across 2.63 Å (Ni–Ca, the film's atom first); contacts within 1.17 times their covalent radii and 0.7 Å of both atoms' shortest: Ni–Ca 5.9 per nm² at 2.63–3.37 Å, Si–Ca 10.4 per nm² at 3.07–3.23 Å", "structure": {"cell_A": [[0.0, 6.897, 0.0], [-9.754, 0.0, 0.0], [0.0, 0.0, 50.4]], "symbols": "Ca Ca Bi N Ca Ca Ca Bi N Ca Ca Ca Bi N Ca Ca Ca Bi N Ca Ca Ca Bi N Ca Ca Ca Bi N Ca Ca Ca Bi N Ca Ca Ca Bi N Ca Ca Ca Bi N Ca Ca Ca Bi N Ca Ca Ca Bi N Ca Ca Ca Bi N Ca Ca Ca Bi N Ca Ca Ca Bi N Ca Ni Si Si Ni Si Si Ni Si Si Ni Si Si Ni Si Si Ni Si Si Ni Si Si Ni Si Si Ni Si Si Ni Si Si Ni Si Si Ni Si Si Ni Si Si Ni Si Si Ni Si Si Ni Si Si Ni Si Si Ni Si Si Ni Si Si Ni Si Si Ni Si Si", "substrate_atoms": 70, "positions_from_the_learned_potential_A": [[-2.44, 5.34, 7.0], [-4.88, 3.28, 8.32], [-4.88, 6.81, 8.35], [-2.44, 3.6, 8.36], [-2.44, 1.62, 9.88], [-2.44, 5.09, 10.19], [-4.88, 0.01, 11.77], [-4.88, 3.4, 11.79], [-2.44, 0.01, 11.79], [-2.44, 5.17, 13.48], [-2.44, 1.72, 13.48], [-4.88, 3.45, 15.2], [-4.88, 0.0, 15.2], [-2.44, 3.45, 15.2], [-2.44, 1.72, 16.93], [-2.44, 5.17, 16.93], [-4.88, 0.0, 18.65], [-4.88, 3.45, 18.65], [-2.44, 0.0, 18.65], [-2.44, 5.17, 20.38], [-2.44, 1.72, 20.38], [-4.88, 3.45, 22.1], [-4.88, 0.0, 22.1], [-2.44, 3.45, 22.1], [-2.44, 1.72, 23.82], [-2.44, 5.17, 23.82], [-4.87, 0.03, 25.55], [-4.87, 3.41, 25.47], [-2.44, 6.9, 25.48], [-2.44, 5.09, 27.22], [-2.43, 1.69, 27.45], [-4.9, 3.18, 29.37], [-4.83, 6.81, 28.83], [-2.43, 3.56, 28.96], [-2.46, 5.22, 30.54], [-7.32, 5.34, 7.0], [-9.75, 3.28, 8.32], [-0.0, 6.81, 8.35], [-7.32, 3.6, 8.36], [-7.31, 1.62, 9.88], [-7.31, 5.09, 10.19], [-9.75, 0.01, 11.77], [-0.0, 3.4, 11.79], [-7.32, 0.01, 11.79], [-7.32, 5.17, 13.48], [-7.32, 1.72, 13.48], [0.0, 3.45, 15.2], [0.0, 0.0, 15.2], [-7.32, 3.45, 15.2], [-7.32, 1.72, 16.93], [-7.32, 5.17, 16.93], [0.0, 0.0, 18.65], [0.0, 3.45, 18.65], [-7.32, 0.0, 18.65], [-7.32, 5.17, 20.38], [-7.32, 1.72, 20.38], [0.0, 3.45, 22.1], [0.0, 0.0, 22.1], [-7.32, 3.45, 22.1], [-7.32, 1.72, 23.82], [-7.32, 5.17, 23.82], [-0.01, 0.02, 25.55], [-0.01, 3.42, 25.48], [-7.33, 6.89, 25.48], [-7.32, 5.02, 27.09], [-7.33, 1.65, 27.45], [-9.75, 3.2, 29.43], [-0.08, 6.84, 28.9], [-7.31, 3.57, 28.88], [-7.31, 5.45, 30.16], [-0.73, 0.54, 43.26], [-1.56, 2.83, 43.4], [-9.66, 5.15, 43.4], [-0.74, 3.99, 41.45], [-8.1, 3.92, 41.58], [-9.62, 1.76, 41.58], [-0.73, 0.54, 39.74], [-1.6, 2.77, 39.72], [-9.63, 5.21, 39.72], [-0.73, 3.99, 37.92], [-8.08, 3.94, 37.92], [-9.64, 1.74, 37.92], [-0.73, 0.53, 36.08], [-1.6, 2.76, 36.11], [-9.64, 5.19, 36.1], [-0.76, 3.97, 34.35], [-8.16, 3.85, 34.36], [-9.65, 1.72, 34.22], [-0.71, 0.54, 32.45], [-1.58, 2.79, 32.41], [-9.61, 5.14, 32.45], [-3.99, 2.84, 43.26], [-4.81, 5.12, 43.4], [-3.16, 0.55, 43.4], [-3.99, 6.29, 41.45], [-1.6, 6.22, 41.58], [-3.12, 4.06, 41.58], [-3.98, 2.84, 39.74], [-4.85, 5.07, 39.72], [-3.12, 0.61, 39.72], [-3.99, 6.29, 37.92], [-1.58, 6.24, 37.92], [-3.14, 4.04, 37.92], [-3.99, 2.85, 36.1], [-4.82, 5.1, 36.08], [-3.13, 0.6, 36.08], [-3.95, 6.32, 34.26], [-1.56, 6.24, 34.2], [-3.12, 4.07, 34.27], [-4.0, 2.87, 32.56], [-4.93, 5.02, 32.48], [-3.13, 0.71, 32.41], [-7.24, 5.14, 43.26], [-8.06, 0.53, 43.4], [-6.41, 2.85, 43.4], [-7.24, 1.69, 41.45], [-4.85, 1.62, 41.58], [-6.37, 6.36, 41.58], [-7.24, 5.14, 39.74], [-8.1, 0.47, 39.72], [-6.37, 2.91, 39.72], [-7.24, 1.69, 37.92], [-4.83, 1.64, 37.92], [-6.39, 6.34, 37.92], [-7.23, 5.14, 36.1], [-8.1, 0.47, 36.12], [-6.37, 2.91, 36.12], [-7.23, 1.69, 34.37], [-4.83, 1.65, 34.26], [-6.33, 6.42, 34.33], [-7.25, 5.11, 32.78], [-8.03, 0.52, 32.48], [-6.42, 2.86, 32.45]], "relaxed_positions_A": [[-2.44, 5.34, 7.0], [-4.88, 3.28, 8.32], [-4.88, 6.81, 8.35], [-2.44, 3.6, 8.36], [-2.44, 1.62, 9.88], [-2.44, 5.09, 10.19], [-4.88, 0.01, 11.77], [-4.88, 3.4, 11.79], [-2.44, 0.01, 11.79], [-2.44, 5.17, 13.48], [-2.44, 1.72, 13.48], [-4.88, 3.45, 15.2], [-4.88, 0.0, 15.2], [-2.44, 3.45, 15.2], [-2.44, 1.72, 16.93], [-2.44, 5.17, 16.93], [-4.88, 0.0, 18.65], [-4.88, 3.45, 18.65], [-2.44, 0.0, 18.65], [-2.44, 5.17, 20.38], [-2.44, 1.72, 20.38], [-4.88, 3.45, 22.1], [-4.88, 0.0, 22.1], [-2.44, 3.45, 22.1], [-2.44, 1.72, 23.82], [-2.44, 5.17, 23.82], [-4.86, 0.02, 25.54], [-4.86, 3.42, 25.52], [-2.42, 6.9, 25.53], [-2.44, 5.1, 27.24], [-2.42, 1.69, 27.44], [-4.88, 3.2, 29.34], [-4.77, 6.81, 28.93], [-2.43, 3.55, 28.94], [-2.45, 5.15, 30.6], [-7.32, 5.34, 7.0], [-9.75, 3.28, 8.32], [-0.0, 6.81, 8.35], [-7.32, 3.6, 8.36], [-7.31, 1.62, 9.88], [-7.31, 5.09, 10.19], [-9.75, 0.01, 11.77], [-0.0, 3.4, 11.79], [-7.32, 0.01, 11.79], [-7.32, 5.17, 13.48], [-7.32, 1.72, 13.48], [0.0, 3.45, 15.2], [0.0, 0.0, 15.2], [-7.32, 3.45, 15.2], [-7.32, 1.72, 16.93], [-7.32, 5.17, 16.93], [0.0, 0.0, 18.65], [0.0, 3.45, 18.65], [-7.32, 0.0, 18.65], [-7.32, 5.17, 20.38], [-7.32, 1.72, 20.38], [0.0, 3.45, 22.1], [0.0, 0.0, 22.1], [-7.32, 3.45, 22.1], [-7.32, 1.72, 23.82], [-7.32, 5.17, 23.82], [-0.01, 0.02, 25.55], [-0.01, 3.43, 25.53], [-7.31, 6.89, 25.55], [-7.3, 5.01, 27.09], [-7.32, 1.63, 27.48], [-9.75, 3.25, 29.39], [-0.1, 6.86, 29.06], [-7.31, 3.56, 28.87], [-7.27, 5.41, 30.18], [-0.74, 0.54, 43.16], [-1.57, 2.82, 43.3], [-9.67, 5.15, 43.3], [-0.75, 3.99, 41.36], [-8.11, 3.91, 41.48], [-9.63, 1.76, 41.48], [-0.74, 0.54, 39.64], [-1.61, 2.76, 39.63], [-9.64, 5.2, 39.62], [-0.74, 3.98, 37.82], [-8.1, 3.94, 37.82], [-9.65, 1.73, 37.82], [-0.75, 0.52, 35.98], [-1.63, 2.75, 36.03], [-9.63, 5.2, 36.02], [-0.78, 3.95, 34.29], [-8.21, 3.81, 34.3], [-9.68, 1.71, 34.13], [-0.73, 0.54, 32.33], [-1.62, 2.75, 32.33], [-9.61, 5.15, 32.39], [-4.0, 2.84, 43.16], [-4.82, 5.12, 43.3], [-3.17, 0.55, 43.3], [-4.0, 6.29, 41.36], [-1.61, 6.21, 41.48], [-3.13, 4.06, 41.48], [-4.0, 2.84, 39.64], [-4.86, 5.06, 39.63], [-3.13, 0.61, 39.62], [-4.0, 6.28, 37.82], [-1.59, 6.23, 37.82], [-3.15, 4.03, 37.82], [-4.01, 2.84, 36.02], [-4.82, 5.09, 35.98], [-3.14, 0.61, 35.99], [-3.95, 6.32, 34.16], [-1.57, 6.22, 34.1], [-3.11, 4.09, 34.2], [-4.01, 2.88, 32.54], [-4.98, 4.98, 32.42], [-3.13, 0.75, 32.29], [-7.25, 5.13, 43.16], [-8.07, 0.52, 43.3], [-6.42, 2.85, 43.3], [-7.25, 1.69, 41.36], [-4.86, 1.61, 41.48], [-6.38, 6.36, 41.48], [-7.25, 5.13, 39.64], [-8.11, 0.46, 39.63], [-6.38, 2.9, 39.62], [-7.25, 1.69, 37.82], [-4.84, 1.64, 37.82], [-6.4, 6.33, 37.82], [-7.22, 5.13, 36.01], [-8.12, 0.45, 36.04], [-6.37, 2.91, 36.03], [-7.27, 1.68, 34.31], [-4.87, 1.63, 34.19], [-6.32, 6.44, 34.27], [-7.29, 5.11, 32.8], [-8.1, 0.45, 32.46], [-6.41, 2.89, 32.4]], "largest_force_eV_per_A": 0.057}, "notes_on_the_results": {"warnings": ["Ca₃BiN's bare levels, and so the dipole, are those of its partly filled plane, and may be far from a real surface's. So may the line-up, where the crystals hardly bond.", "The Fermi level has reached r²SCAN's own valence band, whose carriers hold it back, so the barriers are less sure. The edges are read just behind the relaxed atoms.", "The comparison with measurements had no search of the whole zone, and took every spin–orbit shift from r²SCAN, so it doesn't test how the edges of Ca₃BiN are found here."], "why_null": "Values of electron_barrier_eV, hole_barrier_eV and interface_dipole_eV that aren't known to be sound are left out."}, "run_times": ["structure search with the learned potential PET-MAD and D3 (133 atoms): 194 s on 16 vCPUs (AMD EPYC).", "r²SCAN+rVV10 potentials and edges of a bulk crystal in our DFT code (5 atoms): 5 s on 16 vCPUs (AMD EPYC).", "HSE06 band edges of a bulk crystal in our DFT code (5 atoms): 7 s on 16 vCPUs (AMD EPYC).", "r²SCAN+rVV10 relaxation of a slab in our DFT code, 3 runs (63 to 133 atoms): 44 to 432 s each on 16 vCPUs (AMD EPYC, Intel Xeon).", "r²SCAN+rVV10 single point of a slab in our DFT code (133 atoms): 269 s on 60 vCPUs (Intel Xeon).", "r²SCAN+rVV10 single point of a slab in our DFT code, 2 runs (63 to 70 atoms): 81 to 121 s each on 16 vCPUs (AMD EPYC, Intel Xeon).", "HSE06 band edges of Ca₃BiN, at listed points and over the zone, in our DFT code (5 atoms): 8 s on 16 vCPUs (AMD EPYC).", "HSE06 band edges of Ca₃BiN over the zone, without and with spin–orbit coupling, each started from r²SCAN, in our DFT code (5 atoms): 58 s on 16 vCPUs (Intel Xeon)."]}